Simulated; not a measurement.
{"material": "Fm-3m TaN(100) on I-42d CdGeAs₂(101)", "family": "metals on semiconductors and insulators", "design": {"substrate": "CdGeAs2", "film": "TaN Fm-3m", "fit": 1}, "method": "One abrupt interface between two stoichiometric slabs in vacuum, at 0 K, with the film strained to the substrate. Indices are on the axes of each space group's standard setting. Each crystal was relaxed beforehand in r²SCAN+rVV10 in VASP. The learned potential PET-MAD ranked its faces and endings, and with D3 chose the arrangement, and but for magnetic metals and some other magnets set the film's thinning and inner displacements and each slab's far face, which DFT holds as they are. r²SCAN+rVV10 in our DFT code (PAW, 480 eV, dipole correction) relaxed up to 6 Å on each side of the interface, and the same atoms of each slab alone, for up to three pairs of endings. The values are those of the pair with the highest work of separation less the cost of its two cuts, which is the potential's less what the bare slabs gain in DFT. Band edges are those of the unstrained bulk crystals in HSE06, plus any spin–orbit shift from r²SCAN in VASP, lined up by the atoms' potentials in each slab's middle, and followed to the interface along any field there.", "check_against_measurements": {"summary": "The barriers were compared with published measurements on 249 pairs, whatever face was measured and with a pair's two barriers related by its measured gap, and were 0.45 eV off for electrons and 0.53 for holes (root mean square), with the largest misses on wide gaps. Their differences between two substrates under one metal beat predicting none, though for electrons only narrowly without the gaps of over 5 eV, but those between two metals on one substrate didn't: they were 0.44 eV off against 0.38, though 70% of those measured at 0.2 eV or more had the right sign. The works were compared with those of 62 pairs, mostly from liquid drops on ceramics or glass and then raised by 28% (the median by which the solid metals' calculated surface energies exceed their liquids' measured surface tensions), and were 0.76 J/m² too high on average, most of all on nitrides, SiC and diamond, and their differences were worse than predicting none (1.04 against 0.54 J/m²). The dipole is unchecked. Where two metals' barriers were calculated to differ by 0.65 eV or more, the measured difference was typically a third of that, so a ranking of metals is the calculation's, and may not hold in real contacts. The 25 electron barriers that were calculated at 0.6 eV or less, with 1.5 eV or more for holes, were 0.5 eV too low on average. About a fifth of the library was added after this comparison: most of its magnets, ordered alloys and semimetals, every crystal of over 24 atoms, and those with Pr, Nd or a noble gas. Eleven electron barriers with those metals, seven of them Cr's, were then 0.77 eV off, or 0.43 without Cr on BN, which was 2.2 eV too low. Three more were stopped unfinished.", "properties": {"electron barrier": {"bar": "missed, with an error in a change of substrate of 0.63 eV, against a bar of 0.40 and 1.31 for predicting no change", "least_change_taken_as_resolved": "0.65 eV"}, "hole barrier": {"bar": "missed, with an error in a change of substrate of 0.80 eV, against a bar of 0.40 and 1.71 for predicting no change", "least_change_taken_as_resolved": "0.8 eV"}}, "failed": {"a barrier's change between two metals on one substrate": "an error of 0.44 eV, against a bar of 0.40 and 0.38 for predicting no change", "work of separation": "an error in a change of 1.04 J/m², against a bar of 0.45 and 0.54 for predicting no change"}}, "known_limit": "Against measurements of liquid metals on crystals with a gap, this method's works of separation did worse than predicting no change. They are those of ideal, clean faces, and can be many times the measured ones, above all on diamond, SiC and nitrides. Our DFT code often warns that a k-mesh, which is shifted off Γ, lacks the crystal's symmetry. For 107 bulk crystals with that warning, the HSE06 gaps were within 0.1 eV of VASP's. Its effect on the slabs is untested.", "warnings": ["Nothing tests how far the two crystals would react in time, or whether this interface could be grown. Other faces, endings or oxygen contents can give very different values."], "caution": "Some of these results are doubtful; see the notes after them.", "substrate": {"formula": "CdGeAs2", "space_group": "I-42d", "lattice_lengths_A": [5.96, 5.96, 11.266], "face": "(101)", "cells_in_the_ending": 2, "outer_planes_before_relaxing": "Cd, As at 0.7 Å, Cd at 1.3 Å, As₂ at 2.1 Å", "on_the_relaxed_bare_face": "each element's outermost atom lies at a depth of 0.0 Å for As, 0.5 Å for Cd and 2.1 Å for Ge", "hse06_gap_eV": 0.45, "r2scan_rvv10_gap_without_spin_orbit_coupling_eV": 0.15, "spin_orbit_coupling_included": true, "bare_ionisation_energy_eV": 4.88, "bare_electron_affinity_eV": 4.42}, "film": {"formula": "TaN", "space_group": "Fm-3m", "lattice_lengths_A": [4.389, 4.389, 4.389], "face": "(100)", "cells_in_the_ending": 1, "outer_planes_before_relaxing": "TaN, TaN at 2.2 Å", "on_the_relaxed_bare_face": "each element's outermost atom lies at a depth of 0.0 Å for N and 0.4 Å for Ta", "note": "The lattice lengths are the unstrained crystal's, and the bare levels the strained film's.", "bare_work_function_eV": 3.08}, "fit": "8 cells of TaN(100) on 2 of CdGeAs₂(101), with [011] along [010], in 76.0 Å² and 176 atoms; the film is strained by +2.7% and −4.0% in the plane and +0.6% along its normal", "values": {"electron_barrier_eV": 0.07, "hole_barrier_eV": 0.39, "work_of_separation_J_per_m2": 0.97, "shortest_distance_across_A": 2.55, "interface_dipole_eV": -1.41}, "standard_errors": {"electron_barrier_eV": 0.2, "hole_barrier_eV": 0.2, "interface_dipole_eV": 0.2}, "definitions": {"electron_barrier_eV": "The substrate's conduction edge less the Fermi level.", "hole_barrier_eV": "The Fermi level less the substrate's valence edge.", "work_of_separation_J_per_m2": "The energy to part the interface into two relaxed slabs, with the film still strained.", "shortest_distance_across_A": "The shortest distance between an atom of the substrate and one of the film.", "interface_dipole_eV": "How far joining raises the film's levels against the substrate's, from where a common vacuum level puts them.", "standard_errors": "Rough allowances for tied endings, a field in a slab, charge in r²SCAN's bands or a semimetal's gap on the k-mesh. They aren't statistical, and leave out the method's own error."}, "search": ["the learned potential PET-MAD, with D3's dispersion, relaxed 32 placings, and has a work of separation of 0.74 J/m² for this one", "CdGeAs₂(101) is made neutral by a partly filled outer plane, and ends, before relaxing and in 2 cells of its face, in Cd, As at 0.7 Å, Cd at 1.3 Å, As₂ at 2.1 Å", "TaN ends, before relaxing and in one cell of its face, in TaN, TaN at 2.2 Å"], "other_endings": [], "bonding": "shortest distance across 2.55 Å (Ta–As, the film's atom first); contacts within 1.17 times their covalent radii and 0.7 Å of both atoms' shortest: Ta–As 2.6 per nm² at 2.55–2.90 Å, Ta–Cd 3.9 per nm² at 2.90–3.51 Å, Ta–Ge 1.3 per nm² at 3.10 Å", "structure": {"cell_A": [[5.96, 0.0, 0.0], [0.0, 12.745, 0.0], [0.0, 0.0, 53.76]], "symbols": "Cd As Cd As As Ge Ge As As Ge Ge As As Cd Cd As As Cd Cd As As Ge Ge As As Ge Ge As As Cd Cd As As Cd Cd As As Ge Ge As As Ge Ge As As Cd Cd As As Cd Cd As As Ge Ge As As Ge Ge As As Cd Cd As As Cd Cd As As Ge Ge As As Ge Ge As As Cd As Cd Ta N Ta N Ta N Ta N Ta N Ta N Ta N Ta N Ta N Ta N Ta N Ta N Ta N Ta N Ta N Ta N Ta N Ta N Ta N Ta N Ta N Ta N Ta N Ta N Ta N Ta N Ta N Ta N Ta N Ta N Ta N Ta N Ta N Ta N Ta N Ta N Ta N Ta N Ta N Ta N Ta N Ta N Ta N Ta N Ta N Ta N Ta N Ta N", "substrate_atoms": 80, "positions_from_the_learned_potential_A": [[2.91, 5.74, 7.62], [0.98, 7.26, 7.14], [2.51, 9.0, 8.41], [1.27, 11.3, 8.67], [4.72, 4.45, 8.83], [2.65, 0.14, 9.82], [0.04, 6.52, 9.26], [4.61, 8.47, 9.93], [1.61, 2.26, 9.63], [5.91, 10.43, 10.55], [3.03, 4.04, 10.59], [4.54, 12.38, 11.16], [1.52, 5.92, 11.13], [0.11, 1.72, 11.81], [2.96, 7.97, 11.93], [1.3, 9.92, 12.54], [4.32, 3.53, 12.58], [2.98, 11.85, 13.21], [5.96, 5.48, 13.21], [1.49, 1.13, 14.02], [4.47, 7.5, 14.02], [2.98, 2.99, 14.53], [5.96, 9.36, 14.53], [4.64, 11.3, 15.19], [1.66, 4.93, 15.19], [5.96, 0.5, 15.85], [2.98, 6.87, 15.85], [4.47, 2.36, 16.36], [1.49, 8.73, 16.36], [5.96, 4.38, 17.17], [2.98, 10.76, 17.17], [1.32, 12.7, 17.82], [4.3, 6.33, 17.82], [2.98, 1.89, 18.48], [5.96, 8.27, 18.48], [1.49, 3.92, 19.29], [4.47, 10.29, 19.29], [2.98, 5.78, 19.8], [5.96, 12.15, 19.8], [4.64, 1.35, 20.46], [1.66, 7.72, 20.46], [5.96, 3.29, 21.12], [2.98, 9.66, 21.12], [4.47, 5.15, 21.62], [1.49, 11.52, 21.62], [5.96, 7.17, 22.43], [2.98, 0.8, 22.43], [1.32, 2.74, 23.09], [4.3, 9.11, 23.09], [2.98, 4.68, 23.75], [5.96, 11.05, 23.75], [1.49, 6.7, 24.56], [4.47, 0.33, 24.56], [2.98, 8.56, 25.07], [5.96, 2.19, 25.07], [4.64, 4.13, 25.73], [1.66, 10.51, 25.73], [5.96, 6.07, 26.38], [2.98, 12.45, 26.38], [4.47, 7.94, 26.89], [1.49, 1.56, 26.89], [5.96, 9.96, 27.7], [2.98, 3.59, 27.7], [1.45, 5.65, 28.26], [4.27, 11.82, 28.41], [3.01, 7.61, 29.18], [5.85, 1.07, 28.92], [1.34, 9.48, 30.04], [4.55, 3.23, 29.65], [2.98, 11.23, 30.46], [0.08, 5.18, 30.16], [4.65, 6.92, 31.22], [1.72, 0.55, 30.75], [0.18, 8.71, 32.18], [2.81, 2.65, 31.29], [4.37, 10.63, 32.49], [1.7, 4.74, 32.01], [5.78, 0.03, 32.34], [4.41, 2.16, 32.93], [5.05, 4.7, 32.8], [2.37, 12.71, 46.26], [0.88, 1.56, 46.62], [0.88, 1.64, 44.33], [2.37, 0.06, 44.08], [2.37, 12.74, 41.86], [0.88, 1.59, 42.07], [0.97, 1.7, 39.87], [2.33, 12.73, 39.58], [2.31, 0.05, 37.36], [0.9, 1.77, 37.65], [0.94, 1.63, 35.46], [2.37, 0.07, 35.05], [2.37, 9.52, 46.26], [0.88, 11.12, 46.62], [0.88, 11.2, 44.33], [2.37, 9.62, 44.08], [2.37, 9.56, 41.86], [0.88, 11.15, 42.07], [0.8, 11.2, 39.86], [2.4, 9.74, 39.57], [2.44, 9.68, 37.35], [0.83, 11.16, 37.61], [0.93, 11.25, 35.41], [2.36, 9.61, 35.09], [2.37, 6.34, 46.26], [0.88, 7.93, 46.62], [0.88, 8.01, 44.33], [2.37, 6.43, 44.08], [2.37, 6.37, 41.86], [0.88, 7.96, 42.07], [0.96, 8.1, 39.86], [2.32, 6.39, 39.57], [2.3, 6.42, 37.34], [0.91, 8.13, 37.58], [0.86, 8.08, 35.31], [2.38, 6.55, 35.03], [2.37, 3.15, 46.26], [0.88, 4.75, 46.62], [0.88, 4.83, 44.33], [2.37, 3.24, 44.08], [2.37, 3.19, 41.86], [0.88, 4.77, 42.07], [0.79, 4.86, 39.86], [2.39, 3.39, 39.62], [2.44, 3.29, 37.42], [0.82, 4.77, 37.6], [0.97, 4.94, 35.36], [2.34, 3.29, 35.2], [5.35, 12.71, 46.26], [3.86, 1.56, 46.62], [3.86, 1.64, 44.33], [5.35, 0.06, 44.08], [5.35, 12.74, 41.86], [3.86, 1.59, 42.07], [3.76, 1.64, 39.87], [5.38, 0.18, 39.61], [5.41, 0.12, 37.41], [3.82, 1.58, 37.67], [3.79, 1.67, 35.38], [5.36, 0.07, 35.21], [5.35, 9.52, 46.26], [3.86, 11.12, 46.62], [3.86, 11.2, 44.33], [5.35, 9.62, 44.08], [5.35, 9.56, 41.86], [3.86, 11.15, 42.07], [3.94, 11.27, 39.86], [5.31, 9.56, 39.59], [5.27, 9.61, 37.38], [3.9, 11.32, 37.59], [3.82, 11.2, 35.26], [5.36, 9.67, 35.2], [5.35, 6.34, 46.26], [3.86, 7.93, 46.62], [3.86, 8.01, 44.33], [5.35, 6.43, 44.08], [5.35, 6.37, 41.86], [3.86, 7.96, 42.07], [3.77, 8.02, 39.86], [5.39, 6.58, 39.57], [5.42, 6.49, 37.36], [3.82, 7.98, 37.6], [3.87, 8.04, 35.39], [5.35, 6.47, 35.12], [5.35, 3.15, 46.26], [3.86, 4.75, 46.62], [3.86, 4.83, 44.33], [5.35, 3.24, 44.08], [5.35, 3.19, 41.86], [3.86, 4.77, 42.07], [3.94, 4.93, 39.87], [5.32, 3.19, 39.67], [5.24, 3.22, 37.49], [3.9, 4.94, 37.64], [3.79, 4.93, 35.43], [5.41, 3.3, 35.44]], "relaxed_positions_A": [[2.91, 5.74, 7.62], [0.98, 7.26, 7.14], [2.51, 9.0, 8.41], [1.27, 11.3, 8.67], [4.72, 4.45, 8.83], [2.65, 0.14, 9.82], [0.04, 6.52, 9.26], [4.61, 8.47, 9.93], [1.61, 2.26, 9.63], [5.91, 10.43, 10.55], [3.03, 4.04, 10.59], [4.54, 12.38, 11.16], [1.52, 5.92, 11.13], [0.11, 1.72, 11.81], [2.96, 7.97, 11.93], [1.3, 9.92, 12.54], [4.32, 3.53, 12.58], [2.98, 11.85, 13.21], [5.96, 5.48, 13.21], [1.49, 1.13, 14.02], [4.47, 7.5, 14.02], [2.98, 2.99, 14.53], [5.96, 9.36, 14.53], [4.64, 11.3, 15.19], [1.66, 4.93, 15.19], [5.96, 0.5, 15.85], [2.98, 6.87, 15.85], [4.47, 2.36, 16.36], [1.49, 8.73, 16.36], [5.96, 4.38, 17.17], [2.98, 10.76, 17.17], [1.32, 12.7, 17.82], [4.3, 6.33, 17.82], [2.98, 1.89, 18.48], [5.96, 8.27, 18.48], [1.49, 3.92, 19.29], [4.47, 10.29, 19.29], [2.98, 5.78, 19.8], [5.96, 12.15, 19.8], [4.64, 1.35, 20.46], [1.66, 7.72, 20.46], [5.96, 3.29, 21.12], [2.98, 9.66, 21.12], [4.47, 5.15, 21.62], [1.49, 11.52, 21.62], [5.96, 7.17, 22.43], [2.98, 0.8, 22.43], [1.32, 2.74, 23.09], [4.3, 9.11, 23.09], [2.98, 4.68, 23.75], [5.96, 11.05, 23.75], [1.49, 6.7, 24.56], [4.47, 0.33, 24.56], [2.98, 8.56, 25.07], [5.96, 2.19, 25.07], [4.64, 4.13, 25.73], [1.66, 10.51, 25.73], [5.96, 6.07, 26.38], [2.98, 12.45, 26.38], [4.47, 7.94, 26.89], [1.49, 1.56, 26.89], [5.96, 9.96, 27.7], [2.98, 3.59, 27.7], [1.45, 5.66, 28.26], [4.27, 11.81, 28.4], [3.03, 7.63, 29.19], [5.86, 1.06, 28.93], [1.32, 9.47, 30.07], [4.57, 3.24, 29.65], [2.99, 11.21, 30.45], [0.1, 5.17, 30.19], [4.67, 6.92, 31.22], [1.76, 0.55, 30.76], [0.19, 8.68, 32.21], [2.86, 2.66, 31.32], [4.34, 10.55, 32.49], [1.73, 4.74, 32.04], [5.79, -0.08, 32.27], [4.49, 2.08, 32.92], [5.02, 4.66, 32.77], [2.3, 12.86, 46.15], [0.81, 1.71, 46.51], [0.81, 1.79, 44.22], [2.3, 0.21, 43.97], [2.3, 12.9, 41.76], [0.81, 1.74, 41.96], [0.97, 1.73, 39.76], [2.29, 12.75, 39.51], [2.23, 0.17, 37.29], [0.83, 1.91, 37.56], [0.79, 1.66, 35.41], [2.28, 0.14, 34.94], [2.3, 9.68, 46.15], [0.81, 11.27, 46.51], [0.81, 11.35, 44.22], [2.3, 9.77, 43.97], [2.3, 9.71, 41.76], [0.81, 11.3, 41.96], [0.67, 11.32, 39.75], [2.29, 9.87, 39.53], [2.4, 9.77, 37.31], [0.77, 11.26, 37.45], [0.86, 11.33, 35.34], [2.24, 9.69, 35.03], [2.3, 6.49, 46.15], [0.81, 8.08, 46.51], [0.81, 8.17, 44.22], [2.3, 6.58, 43.97], [2.3, 6.52, 41.76], [0.81, 8.11, 41.96], [0.95, 8.13, 39.75], [2.28, 6.41, 39.49], [2.19, 6.51, 37.26], [0.79, 8.25, 37.41], [0.83, 8.1, 35.19], [2.31, 6.59, 34.89], [2.3, 3.3, 46.15], [0.81, 4.9, 46.51], [0.81, 4.98, 44.22], [2.3, 3.39, 43.97], [2.3, 3.34, 41.76], [0.81, 4.92, 41.96], [0.66, 4.99, 39.74], [2.29, 3.53, 39.62], [2.42, 3.34, 37.44], [0.8, 4.82, 37.5], [0.83, 5.03, 35.28], [2.29, 3.37, 35.31], [5.28, 12.86, 46.15], [3.79, 1.71, 46.51], [3.79, 1.79, 44.22], [5.28, 0.21, 43.97], [5.28, 12.9, 41.76], [3.79, 1.74, 41.96], [3.64, 1.74, 39.75], [5.29, 0.31, 39.55], [5.37, 0.26, 37.33], [3.79, 1.66, 37.56], [3.73, 1.68, 35.31], [5.26, 0.06, 35.13], [5.28, 9.68, 46.15], [3.79, 11.27, 46.51], [3.79, 11.35, 44.22], [5.28, 9.77, 43.97], [5.28, 9.71, 41.76], [3.79, 11.3, 41.96], [3.92, 11.33, 39.73], [5.27, 9.55, 39.6], [5.11, 9.75, 37.45], [3.82, 11.48, 37.47], [3.71, 11.25, 35.23], [5.29, 9.72, 35.3], [5.28, 6.49, 46.15], [3.79, 8.08, 46.51], [3.79, 8.17, 44.22], [5.28, 6.58, 43.97], [5.28, 6.52, 41.76], [3.79, 8.11, 41.96], [3.63, 8.11, 39.75], [5.28, 6.71, 39.49], [5.38, 6.53, 37.28], [3.78, 8.01, 37.46], [3.72, 8.15, 35.35], [5.25, 6.65, 35.02], [5.28, 3.3, 46.15], [3.79, 4.9, 46.51], [3.79, 4.98, 44.22], [5.28, 3.39, 43.97], [5.28, 3.34, 41.76], [3.79, 4.92, 41.96], [3.92, 5.0, 39.75], [5.28, 3.19, 39.67], [5.15, 3.36, 37.52], [3.79, 5.05, 37.51], [3.78, 5.08, 35.35], [5.3, 3.35, 35.48]], "largest_force_eV_per_A": 0.062}, "notes_on_the_results": {"warnings": ["CdGeAs₂'s bare levels, and so the dipole, are those of its partly filled plane, and may be far from a real surface's. So may the line-up, where the crystals hardly bond.", "The Fermi level has reached r²SCAN's own conduction band, whose carriers hold it back, so the barriers are less sure. The edges are read just behind the relaxed atoms.", "The joined cell has rearranged, moving an atom of Cd in CdGeAs₂ by 1.9 Å, and another search could end elsewhere."]}, "run_times": ["structure search with the learned potential PET-MAD and D3 (176 atoms): 318 s on 16 vCPUs (AMD EPYC).", "r²SCAN+rVV10 potentials and edges of a bulk crystal in our DFT code (8 atoms): 8 s on 16 vCPUs (AMD EPYC).", "HSE06 band edges of a bulk crystal in our DFT code (8 atoms): 21 s on 16 vCPUs (AMD EPYC).", "r²SCAN+rVV10 relaxation of a slab in our DFT code, 3 runs (80 to 176 atoms): 244 to 2,332 s each on 16 vCPUs (AMD EPYC).", "r²SCAN+rVV10 single point of a slab in our DFT code (176 atoms): 668 s on 60 vCPUs (Intel Xeon).", "r²SCAN+rVV10 single point of a slab in our DFT code, 2 runs (80 to 96 atoms): 133 to 160 s each on 16 vCPUs (AMD EPYC)."]}